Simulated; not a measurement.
{"title": "Electromigration barriers: the W vacancy on W5Si3(101)", "crystal": {"formula": "W5Si3", "structure": "W5Si3 type", "space group": "I4/mcm (140)"}, "face": "A bare cut whose top atoms have shifted to the lowest form that was found within its own cell. The learned potentials PET-MAD and PET-OMat searched each of this plane's 5 cuts for such forms, and DFT relaxed their lowest few. Such a form can have a whole layer shifted, or atoms exchanged. Another cut was the lowest before that search, but in deeper slabs this form lies 0.03 J/m² (about 1% of the plane's surface energy) under it in r²SCAN. The lower one is richer in Si, so their order is that for a stoichiometric bulk's chemical potentials at 300 °C, and can reverse in a bulk that is short of Si. There was no search for a wider reconstruction. It has Si outermost. Of the 5 densest lattice planes that were compared, this had the lowest r²SCAN surface energy, as the mean of an ideal cut's two sides. Those cuts are all between whole layers. A face with only part of its top layer wasn't among them, and can be lower.", "method": "Plane-wave PAW DFT, in a periodic supercell at 0 K, from structures that a learned potential proposed.", "no_result": "The learned potential found no compact form of this defect, so DFT wasn't run on it.", "run_times": ["r²SCAN relaxation of the crystal, and its stresses in each functional, in the DFT code (16 atoms): 306 s on 16 vCPUs (AMD EPYC).", "r²SCAN relaxation of the clean face in the DFT code (34 atoms): 43 s on 16 vCPUs (AMD EPYC 9755).", "r²SCAN relaxation (102 atoms): 122 s on 16 vCPUs (Intel Xeon).", "r²SCAN single point, with a search for lower electronic states, in the DFT code (102 atoms): 902 s on 16 vCPUs (Intel Xeon).", "search for forms and paths on a learned potential (101 atoms): 74 s on 16 vCPUs (AMD EPYC)."]}